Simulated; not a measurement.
{"property": "capture of carriers at a defect's level", "host": "bixbyite In₂O₃", "formula": "In2O3", "space_group": "Ia-3", "defect": "Li on a site of In", "symbol": "Li_In", "level": "(0/-1)", "method": "Every value is calculated by DFT, and not measured, in a plane-wave PAW program. The cell has 160 sites, on r²SCAN's lattice. Each charge's start came from a search of many sites, shapes and spins in r²SCAN and HSE06. HSE06 relaxed those starts. To find two states that a downhill path joins, one charge's structure is then given the other charge and relaxed. There is no spin–orbit coupling, dispersion term, vibrational entropy or narrowing of the gap by vibrations.", "no_result_in_HSE06": "When the lowest Li_In(0) was given an electron, a carrier stayed spread over the cell as it relaxed. When the lowest Li_In(-1) was given a hole, it relaxed to a state 2.36 eV above the lowest Li_In(0). No two localised states with their level in the gap were obtained. So it has no curves, which doesn't show that the real defect lacks this level.", "run_times": ["HSE06 relaxation and search for lower electronic states in the DFT code, 4 runs (160 atoms): 23 to 58 s each on one H100."]}